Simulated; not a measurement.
{"subject": "Diffusion of Si along the Σ9 (114)[1-10] symmetric tilt boundary of Mo (bcc)", "series": ["Solutes and the host's own atoms diffusing along the Σ9 (114)[1-10] symmetric tilt boundary of Mo (bcc), in which the moving element changes", "Diffusion of Si along grain boundaries of Mo (bcc), in which the boundary changes", "Diffusion of Si along the Σ9 (114)[1-10] symmetric tilt boundary of metals, in which the host changes"], "method": "Plane-wave PAW r²SCAN, at a cutoff of 450 eV, with no spin–orbit coupling, zero-point energy, tunnelling or entropy. The periodic cell has 144 sites and one defect, 8.9 Å from its images. Its size is fixed, as are the atoms at its second boundary, 13.6 Å away. The perfect crystal's cell has 128 sites, and meshes that are about as dense. A learned potential proposed the defect's forms and the hops between them, some of several atoms at once, within about 4.5 Å of the boundary. An optimiser of ours then relaxed on r²SCAN's forces the forms that might be lowest, and the forms and saddles of the lowest routes, aiming at 0.03 eV/Å, on 5 k-points and with a Gaussian smearing of 0.25 eV. Those runs had no spin. It passed by those of the host's hops that the potential, corrected by the case's DFT results, put about 0.3 eV or more under their route's top. Hops in which atoms pass from site to site in a ring round the cell were left out. Each relaxed hop was traced from end to end, in steps that move no atom by more than about 1 Å, so a short one may have no points but its ends and its top. No frequencies were calculated. Each energy is a single point on 24 k-points, with a search for lower electronic states, extrapolated from a smearing of 0.15 eV. There the program solves a few k-points and interpolates to the rest, and the search's trials take a coarser mesh. The other methods are such single points on r²SCAN's deciding structures, on 24 k-points, scaled to their own volume of Mo: PBEsol (300 eV, lengths × 0.9932) and RPBE (300 eV, lengths × 1.008). Lengths, charges and moments are r²SCAN's. A route is a chain of hops that carries Si on without end, at least partly along the named direction, and its migration barrier is its highest point over that defect's lowest form. A guest and its vacancy or extra atom travel together, within about half the cell's width, so routes on which they part are left out. Each activation energy counts from the lowest state in its own cell, so where the boundary binds the mover it can have a higher one than the crystal and still carry more. An activation energy adds the cost of forming that defect from the lowest state of Si in the same cell, with the host's atoms taken from or given to the perfect crystal.", "known_errors": "In random cases without a gap, a second search, twice as hard and on another potential, changed the easiest direction's value by 0.03 eV on average (2% of the mean value), and by over 0.1 eV in 4 of 32, and the other direction's by 0.02 eV on average (1% of the mean value), and by over 0.1 eV in 3 of 32. In tests, mostly of metals' grain boundaries, a new search in a cell of about twice the area changed the easiest direction's value by 0.15 eV on average (8% of the mean value), and by over 0.1 eV in 7 of 12, and the other direction's by 0.13 eV on average (6% of the mean value), and by over 0.1 eV in 3 of 11. One ordered boundary or interface at 0 K isn't a real one, which is more disordered and has many routes.", "lab_check": "This sort missed its lab check, of activation energies in metals. Differences between guests in one metal were off by 0.41 eV, or 148% of their measured size. Differences between metals' self-diffusion were off by 0.50 eV, or 54% of their measured size. Most guests' measurements are of the triple product, which includes segregation, and were compared with the route's top over the guest in the perfect crystal. The median of three of our higher-energy boundaries stood for a polycrystal. Each was taken in its easiest direction, though a real polycrystal needs the harder ones too.", "clean_boundary": {"method": "r²SCAN", "crystal": "bcc", "sigma": 9, "disorientation_deg": 38.94, "energy_J_m2": 2.092, "excess_volume_A": 0.28, "work_of_separation_J_m2": 4.62, "roomiest_hole_radius_A": 2.16, "roomiest_hole_radius_in_the_bulk_A": 1.76, "repeat_in_coincidence_cells": 1, "found_by": "A search of 4,079 trials on interatomic potentials, ranked by the learned PET-MAD, varied the grains' slide, the boundary's number of atoms and its repeat, at the crystal's composition. r²SCAN relaxed the lowest candidates, and this is the lowest of those that ended soundly, or the simplest that ties with it."}, "in_the_perfect_crystal": [{"defect": "Si on a site", "searched": {"PET-MAD": {"starts": 5, "forms": 1}, "r²SCAN": {"forms": 1}}, "forms": [{"form": "A", "Si": {"neighbours_A": {"Mo": [2.73, 2.74, 2.74, 2.74, 2.74, 2.74, 2.74, 2.74, 3.11, 3.11, 3.11, 3.11, 3.11, 3.11]}, "next_atom_beyond_those_A": 4.46, "Voronoi_volume_A3": 15.6, "from_the_nearest_Mo_site_A": 0.0, "Bader_charge_e": -0.56}, "over_the_lowest_form_eV": {"r²SCAN": 0.0}}], "lowest_form_over_the_lowest_state_of_Si_here_eV": {"r²SCAN": 0.0, "PBEsol": 0.0, "RPBE": 0.0}}, {"defect": "Si in place of Mo, with one Mo vacancy", "searched": {"PET-MAD": {"starts": 25, "forms": 6, "paths": 15}, "r²SCAN": {"forms": 2, "paths": 2}}, "forms": [{"form": "A", "Si": {"neighbours_A": {"Mo": [2.7, 2.7, 2.7, 2.76, 2.76, 2.76, 2.83, 3.02, 3.02, 3.02, 3.18, 3.18, 3.18]}, "next_atom_beyond_those_A": 4.35, "Voronoi_volume_A3": 17.2, "from_the_nearest_Mo_site_A": 0.11, "Bader_charge_e": -0.55}, "emptiest_Mo_site_before_it_was_emptied": {"neighbours_A": {"Mo": [2.73, 2.73, 2.73, 2.73, 2.73, 2.73, 2.73, 2.73, 3.15, 3.15, 3.15, 3.15, 3.15, 3.15]}, "next_atom_beyond_those_A": 4.46, "Voronoi_volume_A3": 15.6}, "nearest_atom_to_that_site_now_A": 2.62, "Si_to_that_A": 2.62, "over_the_lowest_form_eV": {"r²SCAN": 0.0}}, {"form": "B", "Si": {"neighbours_A": {"Mo": [2.72, 2.72, 2.72, 2.72, 2.74, 2.74, 2.74, 2.74, 3.1, 3.1, 3.1, 3.1, 3.13]}, "next_atom_beyond_those_A": 4.42, "Voronoi_volume_A3": 15.8, "from_the_nearest_Mo_site_A": 0.01, "Bader_charge_e": -0.62}, "emptiest_Mo_site_before_it_was_emptied": {"neighbours_A": {"Mo": [2.73, 2.73, 2.73, 2.73, 2.73, 2.73, 2.73, 2.73, 3.15, 3.15, 3.15, 3.15, 3.15, 3.15]}, "next_atom_beyond_those_A": 4.46, "Voronoi_volume_A3": 15.6}, "nearest_atom_to_that_site_now_A": 2.71, "Si_to_that_A": 3.14, "over_the_lowest_form_eV": {"r²SCAN": 0.19}}], "lowest_form_over_the_lowest_state_of_Si_here_eV": {"r²SCAN": 2.87, "PBEsol": 2.83, "RPBE": 2.6}, "main_hops": [{"hop": 1, "between_forms": ["A", "A"], "atoms_that_move_A": [["Si", 2.51]], "Si_at_the_top": {"neighbours_A": {"Mo": [2.61, 2.61, 2.61, 2.61, 2.61, 2.61]}, "next_atom_beyond_those_A": 3.41, "Voronoi_volume_A3": 18.9, "Bader_charge_e": -0.37}, "top_over_its_two_ends_eV": {"r²SCAN": [0.58, 0.58]}, "top_over_the_lowest_form_eV": {"r²SCAN": 0.58}}, {"hop": 2, "between_forms": ["A", "B"], "atoms_that_move_A": [["Mo", 2.66]], "Mo_at_the_top": {"neighbours_A": {"Mo": [2.62, 2.62, 2.69, 2.72, 2.72], "Si": [2.66]}, "next_atom_beyond_those_A": 3.2, "Voronoi_volume_A3": 19.2, "Bader_charge_e": 0.17}, "top_over_its_two_ends_eV": {"r²SCAN": [1.37, 1.17]}, "top_over_the_lowest_form_eV": {"r²SCAN": 1.37}}], "lowest_route_in_any_direction": {"hops_in_a_repeat": 5, "repeat_A": 2.74, "highest_hop": 2, "migration_barrier_eV": {"r²SCAN": 1.37, "PBEsol": 1.24, "RPBE": 1.19}}}, {"defect": "Si as an interstitial, or on a site beside an interstitial Mo atom", "not_calculated": "The learned potential put this defect's forms, and any routes that it found, over 1 eV above another's."}], "at_the_boundary": [{"defect": "Si on a site", "searched": {"PET-MAD": {"starts": 28, "forms": 13}, "r²SCAN": {"forms": 2}}, "forms": [{"form": "A", "Si": {"height_A": 0.1, "neighbours_A": {"Mo": [2.53, 2.56, 2.59, 2.63, 2.63, 2.63, 2.64, 2.87, 2.88, 2.96, 2.96]}, "next_atom_beyond_those_A": 4.23, "Voronoi_volume_A3": 14.2, "from_the_nearest_Mo_site_A": 0.06, "Bader_charge_e": -0.72}, "over_the_lowest_form_eV": {"r²SCAN": 0.0}}], "lowest_form_over_the_lowest_state_of_Si_here_eV": {"r²SCAN": 0.0, "PBEsol": 0.0, "RPBE": 0.0}}, {"defect": "Si in place of Mo, with one Mo vacancy", "searched": {"PET-MAD": {"starts": 284, "forms": 291, "paths": 368}, "r²SCAN": {"forms": 18, "paths": 9, "further_tops_looked_at": 13}}, "forms": [{"form": "A", "Si": {"height_A": 0.11, "neighbours_A": {"Mo": [2.52, 2.56, 2.59, 2.62, 2.62, 2.63, 2.63, 2.78, 2.85, 3.04, 3.04]}, "next_atom_beyond_those_A": 4.18, "Voronoi_volume_A3": 14.2, "from_the_nearest_Mo_site_A": 0.1, "Bader_charge_e": -0.67}, "emptiest_Mo_site_before_it_was_emptied": {"height_A": 0.08, "neighbours_A": {"Mo": [2.55, 2.6, 2.64, 2.67, 2.67, 2.67, 2.67, 2.96, 2.97, 3.07, 3.07]}, "next_atom_beyond_those_A": 4.21, "Voronoi_volume_A3": 15.1}, "nearest_atom_to_that_site_now_A": 2.18, "Si_to_that_A": 4.45, "over_the_lowest_form_eV": {"r²SCAN": 0.0}}, {"form": "B", "Si": {"height_A": 0.1, "neighbours_A": {"Mo": [2.54, 2.58, 2.6, 2.6, 2.63, 2.64, 2.64, 2.84, 2.87, 2.91, 2.92]}, "next_atom_beyond_those_A": 4.21, "Voronoi_volume_A3": 14.1, "from_the_nearest_Mo_site_A": 0.07, "Bader_charge_e": -0.72}, "emptiest_Mo_site_before_it_was_emptied": {"height_A": 1.47, "neighbours_A": {"Mo": [2.63, 2.64, 2.67, 2.67, 2.68, 2.68, 2.73, 2.85, 3.07, 3.17, 3.17, 3.29, 3.29]}, "next_atom_beyond_those_A": 4.32, "Voronoi_volume_A3": 15.7}, "nearest_atom_to_that_site_now_A": 1.63, "Si_to_that_A": 6.33, "host_atoms_well_off_their_sites": 1, "over_the_lowest_form_eV": {"r²SCAN": 0.04}}, {"form": "C", "Si": {"height_A": 0.11, "neighbours_A": {"Mo": [2.55, 2.56, 2.6, 2.6, 2.62, 2.63, 2.63, 2.82, 2.89, 2.92, 2.92]}, "next_atom_beyond_those_A": 4.21, "Voronoi_volume_A3": 14.1, "from_the_nearest_Mo_site_A": 0.07, "Bader_charge_e": -0.72}, "emptiest_Mo_site_before_it_was_emptied": {"height_A": 1.26, "neighbours_A": {"Mo": [2.64, 2.64, 2.67, 2.67, 2.67, 2.67, 2.73, 3.07, 3.14, 3.19, 3.19, 3.38, 3.38]}, "next_atom_beyond_those_A": 4.15, "Voronoi_volume_A3": 16.3}, "nearest_atom_to_that_site_now_A": 1.48, "Si_to_that_A": 6.26, "host_atoms_well_off_their_sites": 1, "over_the_lowest_form_eV": {"r²SCAN": 0.04}}, {"form": "D", "Si": {"height_A": 0.16, "neighbours_A": {"Mo": [2.53, 2.54, 2.55, 2.58, 2.6, 2.67, 2.73, 2.87, 2.97, 3.02]}, "next_atom_beyond_those_A": 4.02, "Voronoi_volume_A3": 15.3, "from_the_nearest_Mo_site_A": 0.14, "Bader_charge_e": -0.7}, "emptiest_Mo_site_before_it_was_emptied": {"height_A": 1.47, "neighbours_A": {"Mo": [2.63, 2.64, 2.67, 2.67, 2.68, 2.68, 2.73, 2.85, 3.07, 3.17, 3.17, 3.29, 3.29]}, "next_atom_beyond_those_A": 4.32, "Voronoi_volume_A3": 15.7}, "nearest_atom_to_that_site_now_A": 2.39, "Si_to_that_A": 2.62, "over_the_lowest_form_eV": {"r²SCAN": 0.44}}, {"form": "E", "Si": {"height_A": 1.56, "neighbours_A": {"Mo": [2.48, 2.55, 2.56, 2.62, 2.66, 2.67, 2.68, 2.88, 2.91, 2.97]}, "next_atom_beyond_those_A": 3.73, "Voronoi_volume_A3": 15.0, "from_the_nearest_Mo_site_A": 0.2, "Bader_charge_e": -0.65}, "emptiest_Mo_site_before_it_was_emptied": {"height_A": 1.47, "neighbours_A": {"Mo": [2.63, 2.64, 2.67, 2.67, 2.68, 2.68, 2.73, 2.85, 3.07, 3.17, 3.17, 3.29, 3.29]}, "next_atom_beyond_those_A": 4.32, "Voronoi_volume_A3": 15.7}, "nearest_atom_to_that_site_now_A": 1.63, "Si_to_that_A": 5.11, "host_atoms_well_off_their_sites": 1, "over_the_lowest_form_eV": {"r²SCAN": 0.54}}, {"form": "F", "Si": {"height_A": 1.51, "neighbours_A": {"Mo": [2.53, 2.58, 2.6, 2.61, 2.68, 2.74, 2.77, 2.86, 2.98, 3.09]}, "next_atom_beyond_those_A": 3.53, "Voronoi_volume_A3": 16.0, "from_the_nearest_Mo_site_A": 0.17, "Bader_charge_e": -0.69}, "emptiest_Mo_site_before_it_was_emptied": {"height_A": 0.08, "neighbours_A": {"Mo": [2.55, 2.6, 2.64, 2.67, 2.67, 2.67, 2.67, 2.96, 2.97, 3.07, 3.07]}, "next_atom_beyond_those_A": 4.21, "Voronoi_volume_A3": 15.1}, "nearest_atom_to_that_site_now_A": 2.22, "Si_to_that_A": 2.6, "over_the_lowest_form_eV": {"r²SCAN": 0.64}}, {"form": "G", "Si": {"height_A": 1.57, "neighbours_A": {"Mo": [2.47, 2.56, 2.56, 2.66, 2.66, 2.66, 2.72, 2.73, 2.93, 2.93, 2.96]}, "next_atom_beyond_those_A": 3.9, "Voronoi_volume_A3": 14.2, "from_the_nearest_Mo_site_A": 0.31, "Bader_charge_e": -0.65}, "emptiest_Mo_site_before_it_was_emptied": {"height_A": 0.08, "neighbours_A": {"Mo": [2.55, 2.6, 2.64, 2.67, 2.67, 2.67, 2.67, 2.96, 2.97, 3.07, 3.07]}, "next_atom_beyond_those_A": 4.21, "Voronoi_volume_A3": 15.1}, "nearest_atom_to_that_site_now_A": 2.19, "Si_to_that_A": 4.75, "over_the_lowest_form_eV": {"r²SCAN": 0.71}}, {"form": "H", "Si": {"height_A": 1.35, "neighbours_A": {"Mo": [2.67, 2.67, 2.68, 2.71, 2.78, 2.78, 2.86, 2.91, 2.91]}, "next_atom_beyond_those_A": 3.33, "Voronoi_volume_A3": 17.7, "from_the_nearest_Mo_site_A": 1.07, "Bader_charge_e": -0.53}, "emptiest_Mo_site_before_it_was_emptied": {"height_A": 2.09, "neighbours_A": {"Mo": [2.6, 2.64, 2.72, 2.73, 2.73, 2.8, 2.89, 2.89, 3.12, 3.12, 3.16, 3.17, 3.17]}, "next_atom_beyond_those_A": 4.03, "Voronoi_volume_A3": 16.2}, "nearest_atom_to_that_site_now_A": 1.67, "Si_to_that_A": 1.67, "over_the_lowest_form_eV": {"r²SCAN": 1.14}}, {"form": "I", "Si": {"height_A": 2.2, "neighbours_A": {"Mo": [2.53, 2.6, 2.66, 2.66, 2.74, 2.78, 2.96, 2.99, 3.02, 3.05, 3.15]}, "next_atom_beyond_those_A": 3.24, "Voronoi_volume_A3": 16.2, "from_the_nearest_Mo_site_A": 0.14, "Bader_charge_e": -0.56}, "emptiest_Mo_site_before_it_was_emptied": {"height_A": 0.08, "neighbours_A": {"Mo": [2.55, 2.6, 2.64, 2.67, 2.67, 2.67, 2.67, 2.96, 2.97, 3.07, 3.07]}, "next_atom_beyond_those_A": 4.21, "Voronoi_volume_A3": 15.1}, "nearest_atom_to_that_site_now_A": 2.27, "Si_to_that_A": 4.34, "over_the_lowest_form_eV": {"r²SCAN": 1.3}}, {"form": "J", "Si": {"height_A": 2.11, "neighbours_A": {"Mo": [2.56, 2.6, 2.72, 2.77, 2.83, 2.88, 2.91, 3.01, 3.14, 3.19, 3.26, 3.29]}, "next_atom_beyond_those_A": 4.02, "Voronoi_volume_A3": 18.4, "from_the_nearest_Mo_site_A": 0.09, "Bader_charge_e": -0.53}, "emptiest_Mo_site_before_it_was_emptied": {"height_A": 1.47, "neighbours_A": {"Mo": [2.63, 2.64, 2.67, 2.67, 2.68, 2.68, 2.73, 2.85, 3.07, 3.17, 3.17, 3.29, 3.29]}, "next_atom_beyond_those_A": 4.32, "Voronoi_volume_A3": 15.7}, "nearest_atom_to_that_site_now_A": 2.45, "Si_to_that_A": 2.58, "over_the_lowest_form_eV": {"r²SCAN": 1.72}}], "lowest_form_over_the_lowest_state_of_Si_here_eV": {"r²SCAN": 1.56, "PBEsol": 1.53, "RPBE": 1.46}, "main_hops": [{"hop": 1, "between_forms": ["F", "D"], "atoms_that_move_A": [["Si", 2.55]], "Si_at_the_top": {"height_A": 0.82, "neighbours_A": {"Mo": [2.39, 2.43, 2.52, 2.67, 2.71]}, "next_atom_beyond_those_A": 3.01, "Voronoi_volume_A3": 16.9, "Bader_charge_e": -0.51}, "top_over_its_two_ends_eV": {"r²SCAN": [0.58, 0.78]}, "top_over_the_lowest_form_eV": {"r²SCAN": 1.22}}, {"hop": 2, "between_forms": ["E", "G"], "atoms_that_move_A": [["Mo", 2.21], ["Mo", 1.16]], "Mo_at_the_top": {"height_A": 0.9, "neighbours_A": {"Mo": [2.42, 2.44, 2.66, 2.73, 2.88, 3.0, 3.02]}, "next_atom_beyond_those_A": 3.18, "Voronoi_volume_A3": 17.6, "Bader_charge_e": -0.12}, "top_over_its_two_ends_eV": {"r²SCAN": [0.79, 0.62]}, "top_over_the_lowest_form_eV": {"r²SCAN": 1.33}}, {"hop": 3, "between_forms": ["J", "H"], "atoms_that_move_A": [["Si", 1.62]], "Si_at_the_top": {"height_A": 1.89, "neighbours_A": {"Mo": [2.57, 2.63, 2.78, 2.84, 2.84, 2.9, 2.93, 2.96, 3.23]}, "next_atom_beyond_those_A": 3.42, "Voronoi_volume_A3": 18.8, "Bader_charge_e": -0.48}, "top_over_its_two_ends_eV": {"r²SCAN": [0.02, 0.6]}, "top_over_the_lowest_form_eV": {"r²SCAN": 1.74}}, {"hop": 4, "between_forms": ["I", "one that isn't listed"], "atoms_that_move_A": [["Mo", 2.29]], "Mo_at_the_top": {"height_A": 0.61, "neighbours_A": {"Mo": [2.39, 2.49, 2.59, 2.65, 2.91, 3.03]}, "next_atom_beyond_those_A": 3.14, "Voronoi_volume_A3": 17.8, "Bader_charge_e": -0.08}, "top_over_the_lowest_form_eV": {"r²SCAN": 2.42}}, {"hop": 5, "between_forms": ["I", "J"], "atoms_that_move_A": [["Mo", 2.41]], "Mo_at_the_top": {"height_A": 0.75, "neighbours_A": {"Mo": [2.4, 2.53, 2.55, 2.67, 2.83]}, "next_atom_beyond_those_A": 3.12, "Voronoi_volume_A3": 18.0, "Bader_charge_e": -0.05}, "top_over_its_two_ends_eV": {"r²SCAN": [1.17, 0.75]}, "top_over_the_lowest_form_eV": {"r²SCAN": 2.46}}], "lowest_route_along_[1-10]": {"hops_in_a_repeat": 14, "repeat_A": {"[1-10]": 4.46, "[22-1]": 0.0}, "highest_hop": 2, "migration_barrier_eV": {"r²SCAN": 1.33, "PBEsol": 1.24, "RPBE": 1.2}}, "lowest_route_along_[22-1]": {"hops_in_a_repeat": 20, "repeat_A": {"[1-10]": 2.23, "[22-1]": 4.73}, "highest_hop": 5, "migration_barrier_eV": {"r²SCAN": 2.46, "PBEsol": 2.32, "RPBE": 2.22}}}, {"defect": "Si as an interstitial, or on a site beside an interstitial Mo atom", "searched": {"PET-MAD": {"starts": 197, "forms": 102, "paths": 1211}, "r²SCAN": {"forms": 26, "paths": 21, "further_tops_looked_at": 64}}, "forms": [{"form": "A", "Si": {"height_A": 0.09, "neighbours_A": {"Mo": [2.41, 2.43, 2.46, 2.46, 2.48, 2.49, 2.69, 2.82]}, "next_atom_beyond_those_A": 3.43, "Voronoi_volume_A3": 13.8, "from_the_nearest_Mo_site_A": 1.75, "Bader_charge_e": -0.56}, "over_the_lowest_form_eV": {"r²SCAN": 0.0}}, {"form": "B", "Si": {"height_A": 0.11, "neighbours_A": {"Mo": [2.42, 2.42, 2.45, 2.46, 2.48, 2.48, 2.69, 2.81]}, "next_atom_beyond_those_A": 3.45, "Voronoi_volume_A3": 13.7, "from_the_nearest_Mo_site_A": 1.74, "Bader_charge_e": -0.56}, "over_the_lowest_form_eV": {"r²SCAN": 0.02}}, {"form": "C", "Si": {"height_A": 1.4, "neighbours_A": {"Mo": [2.29, 2.35, 2.5, 2.52, 2.58, 2.65, 2.66, 2.96, 2.99]}, "next_atom_beyond_those_A": 3.42, "Voronoi_volume_A3": 14.0, "from_the_nearest_Mo_site_A": 1.1, "Bader_charge_e": -0.39}, "Mo_atom_farthest_off_a_site": {"height_A": 0.87, "neighbours_A": {"Si": [2.29], "Mo": [2.58, 2.59, 2.6, 2.65, 2.82, 2.86]}, "next_atom_beyond_those_A": 3.07, "Voronoi_volume_A3": 15.6, "from_the_nearest_Mo_site_A": 1.19}, "Si_to_that_A": 2.29, "host_atoms_well_off_their_sites": 1, "over_the_lowest_form_eV": {"r²SCAN": 0.79}}, {"form": "D", "Si": {"height_A": 1.33, "neighbours_A": {"Mo": [2.57, 2.63, 2.63, 2.71, 2.71, 2.76, 2.76, 2.92, 2.93, 2.99, 3.01]}, "next_atom_beyond_those_A": 3.6, "Voronoi_volume_A3": 15.9, "from_the_nearest_Mo_site_A": 0.21, "Bader_charge_e": -0.61}, "Mo_atom_farthest_off_a_site": {"height_A": 0.49, "neighbours_A": {"Mo": [2.36, 2.49, 2.53, 2.67, 2.67, 2.86, 2.95, 2.95, 2.95, 3.12, 3.13]}, "next_atom_beyond_those_A": 3.65, "Voronoi_volume_A3": 15.2, "from_the_nearest_Mo_site_A": 1.44}, "Si_to_that_A": 4.75, "host_atoms_well_off_their_sites": 2, "over_the_lowest_form_eV": {"r²SCAN": 1.46}}, {"form": "E", "Si": {"height_A": 1.33, "neighbours_A": {"Mo": [2.54, 2.63, 2.63, 2.7, 2.72, 2.72, 2.79, 3.07, 3.07, 3.07, 3.08, 3.08]}, "next_atom_beyond_those_A": 3.81, "Voronoi_volume_A3": 16.1, "from_the_nearest_Mo_site_A": 0.33, "Bader_charge_e": -0.59}, "Mo_atom_farthest_off_a_site": {"height_A": 0.07, "neighbours_A": {"Mo": [2.39, 2.52, 2.53, 2.63, 2.73, 2.76, 2.81]}, "next_atom_beyond_those_A": 3.07, "Voronoi_volume_A3": 15.8, "from_the_nearest_Mo_site_A": 1.22}, "Si_to_that_A": 3.07, "host_atoms_well_off_their_sites": 2, "over_the_lowest_form_eV": {"r²SCAN": 1.58}}, {"form": "F", "Si": {"height_A": 1.33, "neighbours_A": {"Mo": [2.6, 2.65, 2.65, 2.7, 2.7, 2.71, 2.75, 2.89, 2.9, 2.96, 3.08]}, "next_atom_beyond_those_A": 3.71, "Voronoi_volume_A3": 15.8, "from_the_nearest_Mo_site_A": 0.27, "Bader_charge_e": -0.65}, "Mo_atom_farthest_off_a_site": {"height_A": 1.11, "neighbours_A": {"Mo": [2.27, 2.52, 2.57, 2.59, 2.59, 2.63]}, "next_atom_beyond_those_A": 2.94, "Voronoi_volume_A3": 15.1, "from_the_nearest_Mo_site_A": 1.44}, "Si_to_that_A": 4.97, "host_atoms_well_off_their_sites": 2, "over_the_lowest_form_eV": {"r²SCAN": 2.01}}], "lowest_form_over_the_lowest_state_of_Si_here_eV": {"r²SCAN": 1.02, "PBEsol": 0.97, "RPBE": 0.83}, "main_hops": [{"hop": 1, "between_forms": ["B", "C"], "atoms_that_move_A": [["Si", 3.04], ["Mo", 0.85]], "Si_at_the_top": {"height_A": 0.92, "neighbours_A": {"Mo": [2.27, 2.31, 2.52, 2.58, 2.59, 2.69]}, "next_atom_beyond_those_A": 2.96, "Voronoi_volume_A3": 14.6, "Bader_charge_e": -0.19}, "top_over_its_two_ends_eV": {"r²SCAN": [1.09, 0.33]}, "top_over_the_lowest_form_eV": {"r²SCAN": 1.11}}, {"hop": 2, "between_forms": ["A", "E"], "atoms_that_move_A": [["Mo", 3.23], ["Si", 2.47], ["Mo", 1.21]], "Si_at_the_top": {"height_A": 1.39, "neighbours_A": {"Mo": [2.55, 2.56, 2.64, 2.67, 2.7, 2.72, 2.72, 2.78, 2.9, 3.15]}, "next_atom_beyond_those_A": 3.47, "Voronoi_volume_A3": 15.5, "Bader_charge_e": -0.61}, "top_over_its_two_ends_eV": {"r²SCAN": [1.97, 0.39]}, "top_over_the_lowest_form_eV": {"r²SCAN": 1.97}}, {"hop": 3, "between_forms": ["F", "D"], "atoms_that_move_A": [["Mo", 1.34], ["Mo", 1.29]], "Mo_at_the_top": {"height_A": 1.05, "neighbours_A": {"Mo": [2.39, 2.61, 2.7, 2.7, 2.7, 2.8, 2.81, 3.05, 3.05]}, "next_atom_beyond_those_A": 3.15, "Voronoi_volume_A3": 16.0, "Bader_charge_e": -0.11}, "top_over_its_two_ends_eV": {"r²SCAN": [0.3, 0.86]}, "top_over_the_lowest_form_eV": {"r²SCAN": 2.32}}], "lowest_route_along_[1-10]": {"hops_in_a_repeat": 5, "repeat_A": {"[1-10]": 4.46, "[22-1]": 0.0}, "highest_hop": 1, "migration_barrier_eV": {"r²SCAN": 1.11, "PBEsol": 1.11, "RPBE": 1.08}}, "lowest_route_along_[22-1]": {"hops_in_a_repeat": 10, "repeat_A": {"[1-10]": 2.23, "[22-1]": 4.73}, "highest_hop": 3, "migration_barrier_eV": {"r²SCAN": 2.32, "PBEsol": 2.27, "RPBE": 2.27}}}], "result": {"in the perfect crystal": {"carried_in_r²SCAN_by": "Si in place of Mo, with one Mo vacancy", "activation_energy_eV": {"r²SCAN": 4.24, "PBEsol": 4.07, "RPBE": 3.79}}, "along [1-10]": {"carried_in_r²SCAN_by": "Si as an interstitial, or on a site beside an interstitial Mo atom", "activation_energy_eV": {"r²SCAN": 2.13, "PBEsol": 2.08, "RPBE": 1.91}}, "along [22-1]": {"carried_in_r²SCAN_by": "Si as an interstitial, or on a site beside an interstitial Mo atom", "activation_energy_eV": {"r²SCAN": 3.34, "PBEsol": 3.23, "RPBE": 3.1}}, "segregation_energy_eV_negative_if_bound": {"r²SCAN": -1.31, "PBEsol": -1.2, "RPBE": -1.18}, "easiest_top_over_the_lowest_state_in_the_perfect_crystal_eV": {"r²SCAN": 0.82, "PBEsol": 0.87, "RPBE": 0.73}, "easiest_direction_less_the_perfect_crystal_eV": {"r²SCAN": -2.1, "PBEsol": -2.0, "RPBE": -1.87}, "agreement": "The methods agree on the sign. In r²SCAN, PBEsol and RPBE the activation energy is lower along the boundary. They span 0.23 eV, or 11% of the largest.", "with_the_segregation_energy_counted": {"about": "That difference plus the segregation energy is the change in the activation energy of the flux of Si, while it's dilute and in equilibrium with the perfect crystal. A strongly bound one soon fills its sites, and then gains less.", "easiest_direction_less_the_perfect_crystal_eV": {"r²SCAN": -3.42, "PBEsol": -3.2, "RPBE": -3.05}, "agreement": "The methods agree on the sign. In r²SCAN, PBEsol and RPBE that flux has a lower activation energy along the boundary. They span 0.37 eV, or 11% of the largest."}, "log10_rates": {"about": "The common logarithm of (kT/h) exp(−E/kT), per second, with that activation energy as E. The prefactor is assumed, and entropies and correlation are left out, so it may be off by a few powers of ten.", "at_100_C": {"easiest direction": {"r²SCAN": -15.9, "PBEsol": -15.2, "RPBE": -12.9, "spread": 3.0}, "perfect crystal": {"r²SCAN": -44.4, "PBEsol": -42.1, "RPBE": -38.3, "spread": 6.1}}, "at_400_C": {"easiest direction": {"r²SCAN": -2.8, "PBEsol": -2.4, "RPBE": -1.2, "spread": 1.6}, "perfect crystal": {"r²SCAN": -18.6, "PBEsol": -17.3, "RPBE": -15.2, "spread": 3.4}}}}, "structures": {"of": "Si as an interstitial, or on a site beside an interstitial Mo atom, at the boundary, relaxed in r²SCAN", "cell_A": [[8.9117, 0.0, 0.0], [0.0, 9.4523, 0.0], [0.0, 0.0, 27.2938]], "boundary_at_z_A": 13.65, "symbols": "Mo Mo Mo Mo Mo Mo Mo Mo Mo Mo Mo Mo Mo Mo Mo Mo Mo Mo Mo Mo Mo Mo Mo Mo Mo Mo Mo Mo Mo Mo Mo Mo Mo Mo Mo Mo Mo Mo Mo Mo Mo Mo Mo Mo Mo Mo Mo Mo Mo Mo Mo Mo Mo Mo Mo Mo Mo Mo Mo Mo Mo Mo Mo Mo Mo Mo Mo Mo Mo Mo Mo Mo Mo Mo Mo Mo Mo Mo Mo Mo Mo Mo Mo Mo Mo Mo Mo Mo Mo Mo Mo Mo Mo Mo Mo Mo Mo Mo Mo Mo Mo Mo Mo Mo Mo Mo Mo Mo Mo Mo Mo Mo Mo Mo Mo Mo Mo Mo Mo Mo Mo Mo Mo Mo Mo Mo Mo Mo Mo Mo Mo Mo Mo Mo Mo Mo Mo Mo Mo Mo Mo Mo Mo Mo Si", "lowest_form_A": [[1.11, 3.7, 0.08], [1.11, 1.07, 0.3], [-1.11, 3.19, 1.47], [3.34, 0.53, 25.36], [-1.11, 3.08, 26.03], [5.57, 3.7, 0.08], [5.57, 1.07, 0.3], [3.34, 3.19, 1.47], [7.8, 0.53, 25.36], [3.34, 3.08, 26.03], [3.34, 8.43, 0.08], [3.34, 5.8, 0.3], [1.11, 7.92, 1.47], [5.57, 5.26, 25.36], [1.11, 7.8, 26.03], [7.8, 8.43, 0.08], [7.8, 5.8, 0.3], [5.57, 7.92, 1.47], [10.03, 5.26, 25.36], [5.57, 7.8, 26.03], [3.34, 0.62, 2.08], [1.11, 2.66, 2.85], [1.11, 0.06, 3.54], [3.34, 2.12, 4.33], [1.11, 4.25, 5.03], [1.11, 1.61, 5.8], [-1.11, 3.72, 6.5], [3.34, 1.08, 7.28], [1.12, 3.19, 7.99], [1.11, 0.56, 8.77], [-1.12, 2.67, 9.46], [3.34, -0.02, 10.2], [1.12, 2.14, 10.96], [-1.18, 4.21, 11.63], [3.44, 1.45, 12.28], [1.18, 1.13, 13.73], [0.37, 3.75, 13.75], [3.43, 1.44, 15.21], [-1.18, 4.16, 15.85], [1.12, 2.09, 16.52], [1.1, 4.68, 17.26], [-1.11, 2.59, 18.04], [1.12, 0.48, 18.71], [1.12, 3.11, 19.5], [3.34, 0.99, 20.21], [-1.11, 3.63, 21.0], [1.12, 1.52, 21.7], [1.12, 4.15, 22.45], [3.34, 2.02, 23.16], [-1.11, 4.68, 23.95], [1.11, 2.56, 24.66], [7.8, 0.62, 2.08], [5.57, 2.66, 2.85], [5.57, 0.06, 3.54], [7.8, 2.12, 4.33], [5.57, 4.25, 5.03], [5.57, 1.61, 5.79], [3.34, 3.72, 6.5], [7.8, 1.08, 7.29], [5.57, 3.19, 7.98], [5.58, 0.55, 8.74], [3.34, 2.66, 9.44], [7.81, 0.01, 10.25], [5.59, 2.12, 10.93], [3.38, 4.2, 11.53], [7.8, 1.61, 12.35], [5.62, 0.97, 13.73], [5.6, 3.59, 13.89], [7.81, 1.56, 15.13], [3.37, 4.16, 15.95], [5.6, 2.06, 16.55], [5.57, 4.68, 17.26], [3.35, 2.58, 18.06], [5.58, 0.47, 18.74], [5.57, 3.1, 19.5], [7.81, 1.0, 20.2], [3.34, 3.64, 21.0], [5.57, 1.52, 21.7], [5.57, 4.14, 22.45], [7.8, 2.02, 23.16], [3.34, 4.68, 23.95], [5.57, 2.56, 24.66], [5.57, 5.35, 2.08], [3.34, 7.38, 2.84], [3.34, 4.78, 3.54], [5.57, 6.85, 4.33], [3.34, 8.97, 5.03], [3.34, 6.34, 5.78], [1.11, 8.45, 6.5], [5.57, 5.81, 7.28], [3.34, 7.92, 7.99], [3.34, 5.3, 8.72], [1.11, 7.4, 9.47], [5.57, 4.76, 10.22], [3.32, 6.89, 10.96], [1.11, 8.91, 11.76], [5.5, 6.36, 12.37], [3.27, 5.71, 13.74], [3.35, 8.35, 13.93], [5.51, 6.3, 15.13], [1.12, 8.85, 15.71], [3.33, 6.81, 16.55], [3.35, 9.37, 17.26], [1.12, 7.33, 18.03], [3.34, 5.22, 18.78], [3.34, 7.83, 19.5], [5.58, 5.72, 20.21], [1.11, 8.36, 20.99], [3.34, 6.25, 21.71], [3.34, 8.87, 22.45], [5.57, 6.75, 23.16], [1.11, 9.41, 23.95], [3.34, 7.28, 24.66], [10.02, 5.35, 2.08], [7.8, 7.38, 2.85], [7.8, 4.78, 3.54], [10.02, 6.85, 4.33], [7.8, 8.97, 5.03], [7.8, 6.34, 5.79], [5.57, 8.45, 6.5], [10.02, 5.81, 7.29], [7.8, 7.92, 8.0], [7.8, 5.3, 8.73], [5.57, 7.4, 9.47], [10.01, 4.76, 10.24], [7.79, 6.88, 10.97], [5.59, 8.87, 11.67], [9.99, 6.38, 12.37], [7.71, 5.82, 13.74], [7.84, 8.43, 13.92], [9.99, 6.3, 15.14], [5.59, 8.82, 15.79], [7.79, 6.81, 16.53], [7.81, 9.4, 17.23], [5.57, 7.33, 18.03], [7.8, 5.22, 18.76], [7.8, 7.84, 19.49], [10.02, 5.72, 20.21], [5.57, 8.36, 20.99], [7.8, 6.25, 21.71], [7.8, 8.87, 22.45], [10.03, 6.75, 23.16], [5.57, 9.41, 23.95], [7.8, 7.28, 24.66], [2.8, 3.27, 13.73]], "top_of_the_easiest_route_A": [[1.11, 3.7, 0.08], [1.11, 1.07, 0.3], [-1.11, 3.19, 1.47], [3.34, 0.53, 25.36], [-1.11, 3.08, 26.03], [5.57, 3.7, 0.08], [5.57, 1.07, 0.3], [3.34, 3.19, 1.47], [7.8, 0.53, 25.36], [3.34, 3.08, 26.03], [3.34, 8.43, 0.08], [3.34, 5.8, 0.3], [1.11, 7.92, 1.47], [5.57, 5.26, 25.36], [1.11, 7.8, 26.03], [7.8, 8.43, 0.08], [7.8, 5.8, 0.3], [5.57, 7.92, 1.47], [10.03, 5.26, 25.36], [5.57, 7.8, 26.03], [3.36, 0.63, 2.08], [1.14, 2.66, 2.85], [1.15, 0.06, 3.54], [3.39, 2.13, 4.33], [1.17, 4.26, 5.02], [1.18, 1.63, 5.79], [-1.04, 3.74, 6.49], [3.43, 1.1, 7.3], [1.21, 3.21, 7.98], [1.22, 0.58, 8.75], [-0.99, 2.69, 9.43], [3.44, 0.05, 10.28], [1.24, 2.16, 10.96], [-0.81, 4.25, 11.56], [3.42, 1.69, 12.39], [1.14, 1.02, 13.72], [0.99, 3.62, 14.0], [-1.22, 4.1, 15.78], [0.98, 2.02, 16.56], [0.94, 4.66, 17.29], [-1.21, 2.56, 18.03], [1.02, 0.44, 18.73], [1.02, 3.07, 19.51], [3.27, 0.96, 20.21], [-1.18, 3.61, 21.0], [1.06, 1.5, 21.7], [1.07, 4.13, 22.46], [3.31, 2.01, 23.17], [-1.14, 4.68, 23.95], [1.1, 2.55, 24.66], [7.82, 0.63, 2.08], [5.6, 2.66, 2.85], [5.61, 0.07, 3.54], [7.85, 2.13, 4.33], [5.63, 4.26, 5.02], [5.64, 1.63, 5.79], [3.42, 3.74, 6.5], [7.88, 1.1, 7.28], [5.66, 3.22, 7.98], [5.66, 0.58, 8.75], [3.46, 2.7, 9.45], [7.91, 0.04, 10.24], [5.7, 2.14, 10.9], [3.47, 4.21, 11.62], [7.91, 1.59, 12.33], [5.56, 1.12, 13.75], [6.2, 3.82, 12.96], [7.74, 1.54, 15.11], [3.02, 4.15, 16.02], [5.45, 2.01, 16.61], [5.47, 4.63, 17.28], [3.22, 2.55, 18.1], [5.48, 0.44, 18.72], [5.49, 3.08, 19.52], [7.72, 0.96, 20.2], [3.28, 3.62, 21.01], [5.52, 1.5, 21.7], [5.53, 4.13, 22.46], [7.76, 2.01, 23.16], [3.32, 4.68, 23.95], [5.56, 2.55, 24.66], [5.59, 5.35, 2.07], [3.37, 7.39, 2.85], [3.38, 4.79, 3.54], [5.62, 6.86, 4.33], [3.4, 8.99, 5.03], [3.41, 6.36, 5.79], [1.19, 8.47, 6.51], [5.66, 5.84, 7.27], [3.43, 7.94, 8.0], [3.45, 5.32, 8.74], [1.23, 7.44, 9.48], [5.7, 4.81, 10.2], [3.47, 6.91, 10.97], [1.23, 8.92, 11.7], [5.68, 6.45, 12.37], [3.42, 5.64, 13.74], [3.36, 8.31, 13.86], [5.52, 6.16, 15.14], [1.02, 8.81, 15.76], [3.25, 6.78, 16.54], [3.24, 9.34, 17.25], [1.02, 7.3, 18.02], [3.25, 5.2, 18.79], [3.27, 7.8, 19.5], [5.5, 5.7, 20.21], [1.05, 8.34, 20.99], [3.29, 6.24, 21.72], [3.3, 8.86, 22.45], [5.54, 6.74, 23.16], [1.09, 9.4, 23.95], [3.33, 7.28, 24.67], [10.05, 5.36, 2.07], [7.82, 7.39, 2.85], [7.84, 4.79, 3.54], [10.08, 6.86, 4.33], [7.86, 8.99, 5.03], [7.87, 6.36, 5.79], [5.65, 8.47, 6.5], [10.12, 5.84, 7.28], [7.89, 7.94, 8.0], [7.9, 5.33, 8.72], [5.67, 7.44, 9.47], [10.18, 4.8, 10.2], [7.92, 6.93, 10.97], [5.65, 8.97, 11.74], [10.19, 6.36, 12.37], [7.88, 5.82, 13.72], [7.72, 8.43, 14.02], [10.0, 6.28, 15.11], [5.49, 8.79, 15.7], [7.7, 6.77, 16.51], [7.7, 9.36, 17.22], [5.48, 7.29, 18.02], [7.7, 5.18, 18.75], [7.72, 7.8, 19.48], [9.95, 5.7, 20.21], [5.51, 8.34, 20.99], [7.74, 6.23, 21.71], [7.76, 8.86, 22.45], [9.99, 6.74, 23.17], [5.55, 9.4, 23.95], [7.78, 7.28, 24.66], [3.21, 1.44, 15.21], [4.65, 3.39, 14.56]]}, "run_times": ["search for forms and paths on the learned potential PET-MAD, 39 runs (127 to 145 atoms): 2 to 3,447 s each on 8 vCPUs (AMD EPYC, AMD EPYC 9755, Intel Xeon).", "search for forms and paths on the learned potential PET-MAD, 4 runs (143 to 145 atoms): 57 to 7,495 s each on 16 vCPUs (AMD EPYC, AMD EPYC 9755, Intel Xeon).", "r²SCAN relaxations of forms, paths and saddles in the DFT code, in which at least one calculation stopped for want of memory, 23 runs: 686 to 3,634 s each on 8 vCPUs (AMD EPYC, AMD EPYC 9755, Intel Xeon).", "r²SCAN relaxations of forms, paths and saddles in the DFT code, 23 runs (143 to 145 atoms): 465 to 7,923 s each on 16 vCPUs (AMD EPYC, Intel Xeon, Intel Xeon 6975P-C).", "r²SCAN single point, with a search for lower electronic states, in the DFT code, 27 runs (127 to 145 atoms): 33 to 83 s each on one H100.", "PBEsol stresses of the perfect crystal, for its lattice, in the DFT code (1 atoms): 5 s on 16 vCPUs (AMD EPYC).", "PBEsol single point, with a search for lower electronic states, in the DFT code, 13 runs (127 to 145 atoms): 20 to 47 s each on one H100.", "RPBE stresses of the perfect crystal, for its lattice, in the DFT code (1 atoms): 4 s on 16 vCPUs (AMD EPYC).", "RPBE single point, with a search for lower electronic states, in the DFT code, 13 runs (127 to 145 atoms): 15 to 37 s each on one H100.", "r²SCAN relaxations of forms, paths and saddles in the DFT code, 47 runs (127 to 145 atoms): 330 to 4,090 s each on 8 vCPUs (AMD EPYC, AMD EPYC 9755, Intel Xeon).", "r²SCAN single point, with a search for lower electronic states, in the DFT code, 4 runs (128 to 143 atoms): 265 to 1,784 s each on 16 vCPUs (AMD EPYC, Intel Xeon).", "r²SCAN relaxations of forms, paths and saddles in the DFT code, 54 runs (145 atoms): 12 to 68 s each on one H100.", "force constants on the learned potential PET-MAD, from which DFT's optimiser starts, 31 runs (145 atoms): 32 to 77 s each on 8 vCPUs (AMD EPYC, AMD EPYC 9755, Intel Xeon).", "r²SCAN single point, with a search for lower electronic states, in the DFT code (144 atoms): 53 s on one H200.", "PBEsol single point, with a search for lower electronic states, in the DFT code (144 atoms): 33 s on one H200.", "RPBE single point, with a search for lower electronic states, in the DFT code (144 atoms): 27 s on one H200.", "PBEsol single point, with a search for lower electronic states, in the DFT code (128 atoms): 143 s on 16 vCPUs (AMD EPYC).", "RPBE single point, with a search for lower electronic states, in the DFT code (128 atoms): 108 s on 16 vCPUs (AMD EPYC)."]}